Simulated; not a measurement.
{"formula": "Zr6C4P", "space_group": "Cmcm", "property": "plasma frequency and Fermi velocity", "method": {"name": "r²SCAN", "program": "The DFT code and BoltzTraP2 26.3.1", "known_error": "In our tests on 28 metals, its plasma frequencies missed the measured ones by 13% in the median and were mostly too high, most of all in the magnets Fe and FeSn, at 1.7 and 2.6 times the measured."}, "notes": ["BoltzTraP2 interpolated the bands from 143 irreducible k-points. The sums over the Fermi surface are at 300 K, without spin–orbit coupling. The plasma frequency is Drude's, unscreened. All electrons are taken to have one mean free path λ, which isn't calculated. Correlations that make electrons heavier are left out."], "structure": {"cell": {"a": 3.405, "b": 11.097, "c": 17.319}, "sites": [["Zr", "4a", 0, 0, 0], ["Zr", "4c", 0, 0.1599, 0.25], ["Zr", "8f", 0, 0.2747, 0.5784], ["Zr", "8f", 0, 0.4606, 0.1534], ["C", "8f", 0, 0.0897, 0.1246], ["C", "8f", 0, 0.3611, 0.0406], ["P", "4c", 0, 0.8372, 0.25]], "relaxed_in": "r²SCAN", "starting_structure": "a guess, made by putting other elements into a known structure and scaling its cell"}, "values": {"plasma_frequency_eV": 2.49, "rms_fermi_velocity_1e5_m_per_s": 4.35, "resistivity_times_mean_free_path_1e-16_ohm_m2": 36.2, "lowest_plasma_frequency_eV": 1.42, "highest_plasma_frequency_eV": 2.98, "resistivity_times_mean_free_path_along_best_axis_1e-16_ohm_m2": 26.9, "resistivity_times_mean_free_path_along_worst_axis_1e-16_ohm_m2": 92.5}, "ground_state": {"method": "r²SCAN", "program": "dft", "energy_above_hull_meV_per_atom": 0, "magnetic_order": "none"}, "notes_on_the_results": {"notes": ["The plasma frequency is 2.98 eV along b, 2.77 along a and 1.42 along c, with a root mean square of 2.49. On their own k-mesh, these sums have 0.19 states per eV and atom at the Fermi level.", "The resistivity times λ is 26.9 × 10⁻¹⁶ Ω m² along a, 28.6 along b and 92.5 along c, with a harmonic mean of 36.2."]}, "run_times": {"this_property": ["r²SCAN single point with band energies, 3 runs (22 atoms, 160 k-points): from 14 s (bands at 54 k-points) to 41 s (bands at 320 k-points) on 16 vCPUs (AMD EPYC), summing to 77 s.", "BoltzTraP2, band interpolation and Boltzmann transport, 2 runs (22 atoms, 7 bands): 3 s (143 irreducible k-points) and 4 s (54 irreducible k-points) on 4 vCPUs (Intel Xeon).", "Together these used 21 vCPU-minutes."]}}